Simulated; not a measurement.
{"formula": "Ce8MnS17", "space_group": "C2/m", "property": "orbital make-up of the electronic states", "method": {"name": "r²SCAN, with Löwdin's projections of the states", "program": "our DFT code", "known_error": "In our tests on 61 crystals, our DFT code and VASP agreed within 0.05 eV on a centre and 1 point on a share nine times in ten, but another choice of orbitals often changes a share by 10 to 60% of itself, and typically moves a centre by 0.1 eV, or by 0.3 for an early metal's d and 0.7 for a metal's p."}, "notes": ["Our DFT code projects the states on free atoms' orbitals, made orthogonal by Löwdin's method, and our own script averages over energy, so counts and shares are approximate.", "A shell's centre is the mean energy of the middle 80% of its filled states, over all its element's atoms, and its marks are the means around their 10% and 90% points. Its count includes its share of the bonds, so a formally empty shell has one too.", "Energies are from the Fermi level, and states are counted down to −12 eV, or −17 for Ce 5d and S 3p. A shell may have gaps between its marks, so its centre is a mean and needn't be a level. Weight in a distant band can pull a mark far out, and the centre too.", "Densities of states are of both spins, and are converged to about 5%, except beside narrow peaks and in dips. Those at the Fermi level are averaged over about 0.1 eV, so beside a steep edge they take in its tail.", "The rest of the states lies in shells that aren't named, such as most elements' outer s, or in no orbital, as between the atoms. Most metals' empty p shells aren't projected on, so their neighbours' counts and shares take in part of that weight.", "The d shell of Ce is wide enough to take in part of the neighbours' states, so its weight in the filled states and at the Fermi level can be too high.", "These states are calculated without spin–orbit coupling, which would split Ce 4f.", "The remaining notes are on the crystal's structure and ground state.", "r²SCAN leaves the 4f electron of trivalent Ce at the Fermi level, which can make an insulator a metal. A partly filled 4f shell has several states in r²SCAN, and a calculation can end in one that is up to 0.1 eV per atom above the lowest.", "Without a U, r²SCAN can turn an insulating sulfide or selenide with moments into a metal, as r²SCAN did GaV₄S₈ in our tests, though most such metals had no gap in HSE06 either.", "r²SCAN can give a metal moments that are too large, or that the real one lacks, and can choose the wrong order."], "values": {"filled_shells": {"Ce 5d": {"electrons_per_atom": 2.0, "centre_eV": null, "lower_mark_eV": null, "upper_mark_eV": -1.7}, "Ce 4f": {"electrons_per_atom": 1.0, "centre_eV": -1.48, "lower_mark_eV": -2.9, "upper_mark_eV": -0.2}, "Mn 3d": {"electrons_per_atom": 5.2, "centre_eV": -3.53, "lower_mark_eV": -4.7, "upper_mark_eV": -1.5}, "S 3p": {"electrons_per_atom": 4.5, "centre_eV": -2.69, "lower_mark_eV": -4.4, "upper_mark_eV": -1.2}}, "states_at_the_fermi_level_per_eV_per_atom": 0.48, "mean_states_per_eV_per_atom_in_ranges_from_the_fermi_level": {"−1.5 to 0 eV": 0.46, "−0.3 to 0 eV": 0.2, "0 to 0.3 eV": 3.0, "0 to 1.5 eV": 2.87}, "shares_at_the_fermi_level_percent": {"Ce 4f": 89, "S 3p": 5, "Mn 3d": 3, "Ce 5d": 2, "the rest": 1}, "states_at_the_fermi_level_per_eV_per_atom_of_its_element": {"Ce 5d": 0.026, "Ce 4f": 1.4, "Mn 3d": 0.36, "S 3p": 0.038}}, "structure": {"cell": {"a": 13.414, "b": 8.525, "c": 10.531, "beta": 101}, "sites": [["Ce", "4i", 0.2059, 0, 0.4551], ["Ce", "4i", 0.3166, 0, 0.9749], ["Ce", "8j", 0.0595, 0.246, 0.7047], ["Mn", "2a", 0, 0, 0], ["S", "2c", 0, 0, 0.5], ["S", "4i", 0.0552, 0, 0.2239], ["S", "4i", 0.2084, 0, 0.7183], ["S", "4i", 0.3018, 0, 0.2435], ["S", "4i", 0.4799, 0, 0.8286], ["S", "8j", 0.1269, 0.3029, 0.4672], ["S", "8j", 0.1316, 0.1896, 0.9692]], "relaxed_in": "r²SCAN", "starting_structure": "a guess, made by putting other elements into another crystal's structure, and relaxing or resizing it with learned potentials"}, "ground_state": {"method": "r²SCAN", "program": "our DFT code", "energy_above_hull_meV_per_atom": 23, "magnetic_order": "ferromagnetic"}, "notes_on_the_results": {"notes": ["Part of Ce 5d lies far down, among the s bands, which pull its lower mark down to −12.3 eV, and can pull its centre too, which comes out at −4.32 eV, so neither is given as a value.", "Within 1.5 eV of the Fermi level the density of states, per eV and atom and averaged over about 0.1 eV, is highest (6.35) at +0.35 eV. It stays above half of that from +0.18 to +0.78 eV. Within 1.5 eV of the Fermi level it is lowest (0.073) at −0.50 eV."]}, "run_times": {"this_property": ["Our DFT code, r²SCAN single point with density of states (26 atoms, 100 k-points, 567-point k-mesh for the density of states, spin-polarised): 8.8 min on 16 vCPUs (Intel Xeon)."]}}